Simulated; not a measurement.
{"material": "Pm-3m AuZn(110) on F-43m AlP(110)", "family": "metals on semiconductors and insulators", "design": {"substrate": "AlP", "film": "AuZn", "fit": 1}, "method": "One abrupt interface between two stoichiometric slabs in vacuum, at 0 K, with the film strained to the substrate. Indices are on the axes of each space group's standard setting. Each crystal was relaxed beforehand in r²SCAN+rVV10 in VASP. The learned potential PET-MAD ranked its faces and endings, and with D3 chose the arrangement, and but for magnetic metals and some other magnets set the film's thinning and inner displacements and each slab's far face, which DFT holds as they are. r²SCAN+rVV10 in our DFT code (PAW, 480 eV, dipole correction) relaxed up to 6 Å on each side of the interface, and the same atoms of each slab alone, for up to three pairs of endings. The values are those of the pair with the highest work of separation less the cost of its two cuts, which is the potential's less what the bare slabs gain in DFT. Band edges are those of the unstrained bulk crystals in HSE06, plus any spin–orbit shift from r²SCAN in VASP, lined up by the atoms' potentials in each slab's middle, and followed to the interface along any field there.", "check_against_measurements": {"summary": "The barriers were compared with published measurements on 249 pairs, whatever face was measured and with a pair's two barriers related by its measured gap, and were 0.45 eV off for electrons and 0.53 for holes (root mean square), with the largest misses on wide gaps. Their differences between two substrates under one metal beat predicting none, though for electrons only narrowly without the gaps of over 5 eV, but those between two metals on one substrate didn't: they were 0.44 eV off against 0.38, though 70% of those measured at 0.2 eV or more had the right sign. The works were compared with those of 62 pairs, mostly from liquid drops on ceramics or glass and then raised by 28% (the median by which the solid metals' calculated surface energies exceed their liquids' measured surface tensions), and were 0.76 J/m² too high on average, most of all on nitrides, SiC and diamond, and their differences were worse than predicting none (1.04 against 0.54 J/m²). The dipole is unchecked. Where two metals' barriers were calculated to differ by 0.65 eV or more, the measured difference was typically a third of that, so a ranking of metals is the calculation's, and may not hold in real contacts. The 25 electron barriers that were calculated at 0.6 eV or less, with 1.5 eV or more for holes, were 0.5 eV too low on average. About a fifth of the library was added after this comparison: most of its magnets, ordered alloys and semimetals, every crystal of over 24 atoms, and those with Pr, Nd or a noble gas. Eleven electron barriers with those metals, seven of them Cr's, were then 0.77 eV off, or 0.43 without Cr on BN, which was 2.2 eV too low. Three more were stopped unfinished.", "properties": {"electron barrier": {"bar": "missed, with an error in a change of substrate of 0.63 eV, against a bar of 0.40 and 1.31 for predicting no change", "least_change_taken_as_resolved": "0.65 eV"}, "hole barrier": {"bar": "missed, with an error in a change of substrate of 0.80 eV, against a bar of 0.40 and 1.71 for predicting no change", "least_change_taken_as_resolved": "0.8 eV"}}, "failed": {"a barrier's change between two metals on one substrate": "an error of 0.44 eV, against a bar of 0.40 and 0.38 for predicting no change", "work of separation": "an error in a change of 1.04 J/m², against a bar of 0.45 and 0.54 for predicting no change"}}, "warnings": ["Nothing tests how far the two crystals would react in time, or whether this interface could be grown. Other faces, endings or oxygen contents can give very different values."], "caution": "Some of these results are doubtful; see the notes after them.", "substrate": {"formula": "AlP", "space_group": "F-43m", "lattice_lengths_A": [5.464, 5.464, 5.464], "face": "(110)", "cells_in_the_ending": 1, "outer_planes_before_relaxing": "AlP, AlP at 1.9 Å", "on_the_relaxed_bare_face": "each element's outermost atom lies at a depth of 0.0 Å for P and 0.6 Å for Al", "hse06_gap_eV": 2.27, "r2scan_rvv10_gap_without_spin_orbit_coupling_eV": 1.86, "spin_orbit_coupling_included": false, "bare_ionisation_energy_eV": 6.29, "bare_electron_affinity_eV": 4.02}, "film": {"formula": "AuZn", "space_group": "Pm-3m", "lattice_lengths_A": [3.14, 3.14, 3.14], "face": "(110)", "cells_in_the_ending": 1, "outer_planes_before_relaxing": "AuZn, AuZn at 2.2 Å", "on_the_relaxed_bare_face": "each element's outermost atom lies at a depth of 0.0 Å for Zn and 0.1 Å for Au", "note": "The lattice lengths are the unstrained crystal's, and the bare levels the strained film's.", "bare_work_function_eV": 4.95}, "fit": "3 cells of AuZn(110) on 2 of AlP(110), with [1-11] along [001], in 42.2 Å² and 76 atoms; the film is strained by +0.5% and +0.5% in the plane and −0.2% along its normal", "values": {"electron_barrier_eV": 0.78, "hole_barrier_eV": 1.49, "work_of_separation_J_per_m2": 1.52, "shortest_distance_across_A": 2.39, "interface_dipole_eV": 0.16}, "standard_errors": {}, "definitions": {"electron_barrier_eV": "The substrate's conduction edge less the Fermi level.", "hole_barrier_eV": "The Fermi level less the substrate's valence edge.", "work_of_separation_J_per_m2": "The energy to part the interface into two relaxed slabs, with the film still strained.", "shortest_distance_across_A": "The shortest distance between an atom of the substrate and one of the film.", "interface_dipole_eV": "How far joining raises the film's levels against the substrate's, from where a common vacuum level puts them."}, "search": ["the learned potential PET-MAD, with D3's dispersion, relaxed 32 placings, and has a work of separation of 1.45 J/m² for this one", "AlP ends, before relaxing and in one cell of its face, in AlP, AlP at 1.9 Å", "AuZn ends, before relaxing and in one cell of its face, in AuZn, AuZn at 2.2 Å"], "other_endings": [], "bonding": "shortest distance across 2.39 Å (Zn–P, the film's atom first); contacts within 1.17 times their covalent radii and 0.7 Å of both atoms' shortest: Zn–P 4.7 per nm² at 2.39–2.64 Å, Au–P 2.4 per nm² at 2.48 Å, Au–Al 4.7 per nm² at 2.49–2.51 Å", "structure": {"cell_A": [[0.0, 5.464, 0.0], [-7.727, 0.0, 0.0], [0.0, 0.0, 44.8]], "symbols": "Al P Al P Al P Al P Al P Al P Al P Al P Al P Al P Al P Al P Al P Al P Al P Al P Al P Al P Al P Al P Au Zn Au Zn Au Zn Au Zn Au Zn Au Zn Au Zn Au Zn Au Zn Au Zn Au Zn Au Zn Au Zn Au Zn Au Zn Au Zn Au Zn Au Zn", "substrate_atoms": 40, "positions_from_the_learned_potential_A": [[-1.94, 2.33, 7.61], [-3.87, 1.22, 7.0], [-3.86, 0.0, 9.02], [-1.93, 4.1, 9.12], [-1.93, 2.72, 11.05], [-3.86, 1.34, 11.02], [-3.86, 0.0, 12.96], [-1.93, 4.1, 12.96], [-1.93, 2.73, 14.89], [-3.86, 1.37, 14.89], [-3.86, 0.0, 16.82], [-1.93, 4.1, 16.82], [-1.93, 2.73, 18.76], [-3.86, 1.37, 18.76], [-3.86, 5.46, 20.68], [-1.94, 4.1, 20.68], [-1.94, 2.73, 22.6], [-3.86, 1.36, 22.62], [-3.9, 0.03, 24.56], [-1.92, 4.12, 24.51], [-5.8, 2.33, 7.61], [-0.0, 1.22, 7.0], [-0.0, 0.0, 9.02], [-5.8, 4.1, 9.12], [-5.79, 2.72, 11.05], [-7.73, 1.34, 11.02], [0.0, 0.0, 12.96], [-5.8, 4.1, 12.96], [-5.8, 2.73, 14.89], [0.0, 1.37, 14.89], [0.0, 0.0, 16.82], [-5.8, 4.1, 16.82], [-5.8, 2.73, 18.76], [0.0, 1.37, 18.76], [-0.0, 5.46, 20.67], [-5.8, 4.1, 20.69], [-5.79, 2.7, 22.59], [-0.01, 1.39, 22.58], [-7.67, 5.46, 24.46], [-5.78, 4.01, 24.53], [-0.64, 3.6, 37.72], [-3.21, 2.69, 37.8], [-1.92, 1.78, 35.51], [-1.92, 4.52, 35.54], [-0.64, 3.6, 33.34], [-3.21, 2.69, 33.34], [-1.97, 1.68, 31.23], [-1.84, 4.37, 31.18], [-0.45, 4.06, 28.77], [-3.03, 2.55, 28.97], [-1.83, 2.71, 26.53], [-1.82, 0.03, 26.79], [-3.21, 5.42, 37.72], [-5.79, 4.51, 37.8], [-4.5, 3.6, 35.51], [-4.5, 0.87, 35.54], [-3.21, 5.43, 33.34], [-5.79, 4.51, 33.34], [-4.52, 3.7, 31.13], [-4.58, 1.01, 31.04], [-3.06, 5.25, 29.13], [-5.71, 5.17, 28.85], [-4.23, 1.05, 26.8], [-4.28, 3.78, 26.89], [-5.79, 1.78, 37.72], [-0.64, 0.87, 37.8], [-7.07, 5.42, 35.51], [-7.08, 2.7, 35.54], [-5.79, 1.78, 33.34], [-0.64, 0.87, 33.34], [-7.08, 0.01, 31.15], [-7.11, 2.75, 31.1], [-5.74, 2.44, 28.82], [-0.58, 1.34, 29.02], [-7.08, 0.77, 26.75], [-6.91, 3.33, 26.52]], "relaxed_positions_A": [[-1.94, 2.33, 7.61], [-3.87, 1.22, 7.0], [-3.86, 0.0, 9.02], [-1.93, 4.1, 9.12], [-1.93, 2.72, 11.05], [-3.86, 1.34, 11.02], [-3.86, 0.0, 12.96], [-1.93, 4.1, 12.96], [-1.93, 2.73, 14.89], [-3.86, 1.37, 14.89], [-3.86, 0.0, 16.82], [-1.93, 4.1, 16.82], [-1.93, 2.73, 18.76], [-3.86, 1.37, 18.76], [-3.86, 5.46, 20.69], [-1.93, 4.1, 20.69], [-1.94, 2.72, 22.61], [-3.86, 1.35, 22.63], [-3.88, 0.03, 24.6], [-1.9, 4.11, 24.51], [-5.8, 2.33, 7.61], [-0.0, 1.22, 7.0], [-0.0, 0.0, 9.02], [-5.8, 4.1, 9.12], [-5.79, 2.72, 11.05], [-7.73, 1.34, 11.02], [0.0, 0.0, 12.96], [-5.8, 4.1, 12.96], [-5.8, 2.73, 14.89], [0.0, 1.37, 14.89], [0.0, 0.0, 16.82], [-5.8, 4.1, 16.82], [-5.8, 2.73, 18.76], [0.0, 1.37, 18.76], [0.0, 5.45, 20.68], [-5.79, 4.1, 20.69], [-5.79, 2.71, 22.61], [-0.0, 1.38, 22.59], [-7.67, 5.49, 24.49], [-5.78, 4.04, 24.55], [-0.62, 3.72, 37.8], [-3.2, 2.81, 37.88], [-1.91, 1.9, 35.6], [-1.91, 4.63, 35.63], [-0.62, 3.72, 33.42], [-3.2, 2.81, 33.42], [-2.0, 1.71, 31.3], [-1.81, 4.39, 31.24], [-0.41, 4.06, 28.8], [-3.07, 2.58, 28.99], [-1.82, 2.68, 26.54], [-1.85, -0.03, 26.81], [-3.2, 5.54, 37.8], [-5.77, 4.63, 37.88], [-4.49, 3.72, 35.6], [-4.49, 0.99, 35.63], [-3.2, 5.54, 33.42], [-5.77, 4.63, 33.42], [-4.57, 3.76, 31.21], [-4.59, 1.06, 31.04], [-3.05, 5.23, 29.21], [-5.67, 5.13, 28.81], [-4.2, 1.04, 26.85], [-4.27, 3.75, 26.9], [-5.77, 1.9, 37.8], [-0.62, 0.99, 37.88], [-7.06, 5.54, 35.6], [-7.06, 2.81, 35.63], [-5.77, 1.9, 33.42], [-0.62, 0.99, 33.42], [-7.06, 0.09, 31.14], [-7.13, 2.81, 31.13], [-5.76, 2.39, 28.85], [-0.68, 1.35, 29.07], [-7.14, 0.77, 26.83], [-6.91, 3.3, 26.52]], "largest_force_eV_per_A": 0.014}, "notes_on_the_results": {"known_limit": "Against measurements of liquid metals on crystals with a gap, this method's works of separation did worse than predicting no change. They are those of ideal, clean faces, and can be many times the measured ones, above all on diamond, SiC and nitrides. Our DFT code often warns that a k-mesh, which is shifted off Γ, lacks the crystal's symmetry. For 107 bulk crystals with that warning, the HSE06 gaps were within 0.1 eV of VASP's. Its effect on the slabs is untested. ", "warnings": ["The joined cell has rearranged, moving an atom of Au in AuZn by 2.8 Å, and another search could end elsewhere."]}, "run_times": ["structure search with the learned potential PET-MAD and D3 (76 atoms): 164 s on 16 vCPUs (AMD EPYC).", "r²SCAN+rVV10 potentials and edges of a bulk crystal in our DFT code (2 atoms): 12 s on 16 vCPUs (AMD EPYC).", "HSE06 band edges of a bulk crystal in our DFT code (2 atoms): 4 s on 16 vCPUs (AMD EPYC).", "r²SCAN+rVV10 relaxation of a slab in our DFT code, 3 runs (36 to 76 atoms): 26 to 167 s each on 16 vCPUs (AMD EPYC, Intel Xeon).", "r²SCAN+rVV10 single point of a slab in our DFT code, 3 runs (36 to 76 atoms): 15 to 120 s each on 16 vCPUs (AMD EPYC, Intel Xeon)."]}